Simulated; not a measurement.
{"material": "I4/mmm Sr₂ZnN₂(001) on R-3m SmSI(0001)", "family": "junctions of semiconductors and insulators", "design": {"substrate": "SmSI", "film": "Sr2ZnN2", "fit": 1}, "method": "One abrupt interface between two stoichiometric slabs in vacuum, at 0 K, with the film strained to the substrate. Indices are on the axes of each space group's standard setting. Each crystal was relaxed beforehand in r²SCAN+rVV10 in VASP. The learned potential PET-MAD ranked its faces and endings, and with D3 chose the arrangement, and but for magnetic metals and some other magnets set the film's thinning and inner displacements and each slab's far face, which DFT holds as they are. r²SCAN+rVV10 in our DFT code (PAW, 480 eV, dipole correction) relaxed up to 6 Å on each side of the interface, and the same atoms of each slab alone, for up to three pairs of endings. The values are those of the pair with the highest work of separation less the cost of its two cuts, which is the potential's less what the bare slabs gain in DFT. Band edges are those of the unstrained bulk crystals in HSE06, plus any spin–orbit shift from r²SCAN in VASP, lined up by the atoms' potentials in each slab's middle, and followed to the interface along any field there.", "check_against_measurements": {"summary": "The valence offsets were compared with published measurements on 103 pairs, whatever face was measured, and the conduction offsets on 40, many of them derived from measured gaps. They were 0.91 and 0.93 eV off (root mean square). Half of the valence offsets were within 0.38 eV, but 19 missed by over 1 eV, and the worst by 3.9 eV. Sorted afterwards, those with a face that is said to be made neutral by a partly filled plane, or with a warning of a field, did no better than predicting no change, and those with a gap of over 6 eV were about 1.2 eV off. The work and the dipole are unchecked. About a fifth of the library was added after this comparison: most of its magnets, ordered alloys and semimetals, every crystal of over 24 atoms, and those with Pr, Nd or a noble gas.", "properties": {"valence offset": {"bar": "missed, with a mean error in a change of 0.92 eV, against a bar of 0.35 and 1.76 for predicting no change", "least_change_taken_as_resolved": "0.95 eV"}, "conduction offset": {"bar": "missed, with a mean error in a change of 0.70 eV, against a bar of 0.35 and 1.42 for predicting no change", "least_change_taken_as_resolved": "0.95 eV"}}}, "known_limit": "Where our DFT code holds a lanthanide's 4f shell in the core, it uses pslibrary's PAW files with an added f projector. That projector was set by agreement with VASP, so a repeat in VASP isn't wholly independent. Our DFT code often warns that a k-mesh, which is shifted off Γ, lacks the crystal's symmetry. For 107 bulk crystals with that warning, the HSE06 gaps were within 0.1 eV of VASP's. Its effect on the slabs is untested.", "warnings": ["The 4f electrons of Sm are held in the core, as for a trivalent atom, by pslibrary's PAW files with an added f projector that was set by agreement with VASP.", "Nothing tests how far the two crystals would react in time, or whether this interface could be grown. Other faces, endings or oxygen contents can give very different values."], "caution": "Some of these results are doubtful; see the notes after them.", "substrate": {"formula": "SmSI", "space_group": "R-3m", "lattice_lengths_A": [4.557, 4.557, 32.732], "face": "(0001)", "cells_in_the_ending": 1, "outer_planes_before_relaxing": "I, Sm at 2.0 Å, S at 2.8 Å", "on_the_relaxed_bare_face": "each element's outermost atom lies at a depth of 0.0 Å for I, 2.0 Å for Sm and 2.8 Å for S", "hse06_gap_eV": 3.18, "r2scan_rvv10_gap_without_spin_orbit_coupling_eV": 2.68, "spin_orbit_coupling_included": true, "bare_ionisation_energy_eV": 6.58, "bare_electron_affinity_eV": 3.41}, "film": {"formula": "Sr2ZnN2", "space_group": "I4/mmm", "lattice_lengths_A": [3.841, 3.841, 12.784], "face": "(001)", "cells_in_the_ending": 1, "outer_planes_before_relaxing": "SrN, Zn at 2.0 Å", "on_the_relaxed_bare_face": "each element's outermost atom lies at a depth of 0.0 Å for Sr, 0.2 Å for N and 2.0 Å for Zn", "note": "The lattice lengths are the unstrained crystal's, and the bare levels the strained film's.", "hse06_gap_eV": 1.62, "r2scan_rvv10_gap_without_spin_orbit_coupling_eV": 1.08, "spin_orbit_coupling_included": true, "bare_ionisation_energy_eV": 2.3, "bare_electron_affinity_eV": 0.68}, "fit": "6 cells of Sr₂ZnN₂(001) on 5 of SmSI(0001), with [100] along [10-10], in 89.9 Å² and 180 atoms; the film is strained by +2.7% and −1.1% in the plane and −0.2% along its normal", "values": {"valence_offset_eV": 2.3, "conduction_offset_eV": 0.74, "work_of_separation_J_per_m2": 0.4, "shortest_distance_across_A": 3.38, "interface_dipole_eV": -1.99, "alignment": "staggered (type II), with the lower conduction edge in SmSI and the higher valence edge in Sr₂ZnN₂"}, "standard_errors": {}, "definitions": {"valence_offset_eV": "The film's valence edge less the substrate's.", "conduction_offset_eV": "The film's conduction edge less the substrate's.", "work_of_separation_J_per_m2": "The energy to part the interface into two relaxed slabs, with the film still strained.", "shortest_distance_across_A": "The shortest distance between an atom of the substrate and one of the film.", "interface_dipole_eV": "How far joining raises the film's levels against the substrate's, from where a common vacuum level puts them."}, "search": ["the learned potential PET-MAD, with D3's dispersion, relaxed 32 placings, and has a work of separation of 0.54 J/m² for this one", "SmSI ends, before relaxing and in one cell of its face, in I, Sm at 2.0 Å, S at 2.8 Å", "Sr₂ZnN₂ ends, before relaxing and in one cell of its face, in SrN, Zn at 2.0 Å", "the potential has no spin, and was given Y in place of Sm"], "other_endings": [], "bonding": "shortest distance across 3.38 Å (Sr–I, the film's atom first); contacts within 1.17 times their covalent radii and 0.7 Å of both atoms' shortest: Sr–I 6.7 per nm² at 3.38–3.72 Å", "structure": {"cell_A": [[0.0, 7.892, 0.0], [-11.392, -3.946, 0.0], [0.0, 0.0, 60.48]], "symbols": "I Sm S S Sm I I Sm S S Sm I I Sm S S Sm I I Sm S S Sm I I Sm S S Sm I I Sm S S Sm I I Sm S S Sm I I Sm S S Sm I I Sm S S Sm I I Sm S S Sm I Sr N Zn N Sr Sr N Zn N Sr Sr N Zn N Sr Sr N Zn N Sr Sr N Zn N Sr Sr N Zn N Sr Sr N Zn N Sr Sr N Zn N Sr Sr N Zn N Sr Sr N Zn N Sr Sr N Zn N Sr Sr N Zn N Sr Sr N Zn N Sr Sr N Zn N Sr Sr N Zn N Sr Sr N Zn N Sr Sr N Zn N Sr Sr N Zn N Sr Sr N Zn N Sr Sr N Zn N Sr Sr N Zn N Sr Sr N Zn N Sr Sr N Zn N Sr Sr N Zn N Sr", "substrate_atoms": 60, "positions_from_the_learned_potential_A": [[-6.84, 3.95, 7.79], [-9.11, 2.63, 9.74], [-6.83, 1.32, 10.45], [-9.11, 2.63, 12.46], [-6.84, 1.32, 13.22], [-9.11, 0.0, 15.23], [-9.11, 2.63, 18.54], [-6.84, 1.32, 20.55], [-9.11, 0.0, 21.31], [-6.84, 1.32, 23.37], [-6.84, 3.95, 23.98], [-9.11, 2.61, 26.05], [-2.28, 3.95, 7.79], [-4.56, 2.63, 9.74], [-2.28, 1.32, 10.45], [-4.56, 2.63, 12.46], [-2.28, 1.32, 13.22], [-4.56, 0.0, 15.23], [-4.56, 2.63, 18.54], [-2.28, 1.32, 20.55], [-4.56, 0.0, 21.31], [-2.28, 1.32, 23.36], [-2.28, 3.95, 23.98], [-4.57, 2.63, 26.02], [-4.56, 0.0, 7.79], [-6.84, -1.32, 9.74], [-4.56, 5.26, 10.45], [-6.84, -1.32, 12.46], [-4.56, 5.26, 13.22], [-6.84, 3.95, 15.23], [-6.84, -1.32, 18.54], [-4.56, 5.26, 20.55], [-6.84, 3.95, 21.31], [-4.56, 5.26, 23.36], [-4.55, 0.0, 23.98], [-6.83, -1.32, 25.99], [-9.11, 0.0, 7.79], [-0.0, 2.63, 9.74], [-9.11, -2.63, 10.45], [-0.0, 2.63, 12.46], [-9.11, -2.63, 13.22], [-11.39, -3.95, 15.23], [-0.0, 2.63, 18.54], [-9.11, -2.63, 20.55], [-11.39, -3.95, 21.31], [-9.11, -2.63, 23.36], [-9.11, 0.0, 23.99], [-0.01, 2.63, 25.99], [-0.0, 0.0, 7.79], [-2.28, 6.58, 9.74], [-11.39, 1.32, 10.45], [-2.28, 6.58, 12.46], [-0.0, 5.26, 13.22], [-2.28, 3.95, 15.23], [-2.28, 6.58, 18.54], [-0.0, 5.26, 20.55], [-2.28, 3.95, 21.31], [-0.0, 5.27, 23.36], [-11.39, -3.94, 23.98], [-2.27, 6.57, 26.02], [-1.47, 0.42, 52.69], [-10.96, 2.39, 52.41], [-10.96, 2.39, 50.59], [-10.97, 2.39, 48.77], [-1.48, 0.42, 48.59], [-10.97, 2.39, 46.25], [-1.47, 0.42, 46.06], [-1.47, 0.42, 44.24], [-1.47, 0.42, 42.41], [-10.97, 2.39, 42.22], [-1.47, 0.42, 39.88], [-10.97, 2.39, 39.68], [-10.97, 2.39, 37.86], [-10.97, 2.39, 36.03], [-1.47, 0.42, 35.84], [-10.97, 2.39, 33.49], [-1.47, 0.41, 33.35], [-9.08, 0.45, 31.53], [-9.11, 0.47, 29.72], [-10.99, 2.41, 29.3], [-1.47, 4.37, 52.69], [-10.96, -1.56, 52.41], [-10.96, -1.55, 50.59], [-10.97, -1.56, 48.77], [-1.48, 4.36, 48.59], [-10.97, -1.56, 46.25], [-1.47, 4.36, 46.06], [-1.47, 4.36, 44.24], [-1.47, 4.36, 42.41], [-10.97, -1.56, 42.22], [-1.47, 4.36, 39.88], [-10.97, -1.56, 39.68], [-10.97, -1.56, 37.86], [-10.97, -1.56, 36.03], [-1.47, 4.36, 35.84], [-10.96, -1.56, 33.49], [-1.47, 4.36, 33.35], [-9.08, 4.36, 31.53], [-9.11, 4.4, 29.72], [-10.99, -1.54, 29.39], [-5.26, 0.42, 52.69], [-3.37, 6.34, 52.41], [-3.37, 6.34, 50.59], [-3.37, 6.34, 48.77], [-5.27, 0.42, 48.59], [-3.37, 6.34, 46.25], [-5.27, 0.42, 46.06], [-5.27, 0.42, 44.24], [-5.27, 0.42, 42.41], [-3.37, 6.34, 42.22], [-5.27, 0.42, 39.88], [-3.37, 6.34, 39.68], [-3.37, 6.34, 37.86], [-3.37, 6.34, 36.03], [-5.27, 0.42, 35.84], [-3.37, 6.34, 33.49], [-5.27, 0.41, 33.35], [-1.49, 4.39, 31.52], [-1.52, 4.42, 29.72], [-3.4, 6.36, 29.35], [-5.26, 4.37, 52.69], [-3.37, 2.39, 52.41], [-3.37, 2.39, 50.59], [-3.37, 2.39, 48.77], [-5.27, 4.36, 48.59], [-3.37, 2.39, 46.25], [-5.27, 4.36, 46.06], [-5.27, 4.36, 44.24], [-5.27, 4.36, 42.41], [-3.37, 2.39, 42.22], [-5.27, 4.36, 39.88], [-3.37, 2.39, 39.68], [-3.37, 2.39, 37.86], [-3.37, 2.39, 36.03], [-5.27, 4.36, 35.84], [-3.37, 2.4, 33.49], [-5.27, 4.36, 33.35], [-1.48, 0.43, 31.53], [-1.51, 0.47, 29.73], [-3.39, 2.41, 29.35], [-9.06, 0.42, 52.69], [-7.16, -1.56, 52.41], [-7.17, -1.55, 50.59], [-7.17, -1.56, 48.77], [-9.07, 0.42, 48.59], [-7.17, -1.56, 46.25], [-9.07, 0.42, 46.06], [-9.07, 0.42, 44.24], [-9.07, 0.42, 42.41], [-7.17, -1.56, 42.22], [-9.07, 0.42, 39.88], [-7.17, -1.56, 39.68], [-7.17, -1.56, 37.86], [-7.17, -1.56, 36.03], [-9.07, 0.42, 35.84], [-7.17, -1.56, 33.49], [-9.07, 0.41, 33.35], [-5.29, 4.37, 31.53], [-5.32, 4.41, 29.73], [-7.19, -1.53, 29.39], [-9.06, 4.37, 52.69], [-7.16, 2.39, 52.41], [-7.17, 2.39, 50.59], [-7.17, 2.39, 48.77], [-9.07, 4.36, 48.59], [-7.17, 2.39, 46.25], [-9.07, 4.36, 46.06], [-9.07, 4.36, 44.24], [-9.07, 4.36, 42.41], [-7.17, 2.39, 42.22], [-9.07, 4.36, 39.88], [-7.17, 2.39, 39.68], [-7.17, 2.39, 37.86], [-7.17, 2.39, 36.03], [-9.07, 4.36, 35.84], [-7.17, 2.39, 33.49], [-9.06, 4.36, 33.35], [-5.29, 0.44, 31.52], [-5.31, 0.47, 29.72], [-7.19, 2.41, 29.3]], "relaxed_positions_A": [[-6.84, 3.95, 7.79], [-9.11, 2.63, 9.74], [-6.83, 1.32, 10.45], [-9.11, 2.63, 12.46], [-6.84, 1.32, 13.22], [-9.11, 0.0, 15.23], [-9.11, 2.63, 18.54], [-6.84, 1.32, 20.55], [-9.11, 0.0, 21.31], [-6.84, 1.31, 23.4], [-6.84, 3.95, 24.07], [-9.11, 2.6, 26.19], [-2.28, 3.95, 7.79], [-4.56, 2.63, 9.74], [-2.28, 1.32, 10.45], [-4.56, 2.63, 12.46], [-2.28, 1.32, 13.22], [-4.56, 0.0, 15.23], [-4.56, 2.63, 18.54], [-2.28, 1.32, 20.55], [-4.56, 0.0, 21.31], [-2.28, 1.32, 23.4], [-2.29, 3.95, 24.07], [-4.59, 2.61, 26.16], [-4.56, 0.0, 7.79], [-6.84, -1.32, 9.74], [-4.56, 5.26, 10.45], [-6.84, -1.32, 12.46], [-4.56, 5.26, 13.22], [-6.84, 3.95, 15.23], [-6.84, -1.32, 18.54], [-4.56, 5.26, 20.55], [-6.84, 3.95, 21.31], [-4.57, 5.26, 23.4], [-4.55, 0.0, 24.07], [-6.82, -1.32, 26.13], [-9.11, 0.0, 7.79], [-0.0, 2.63, 9.74], [-9.11, -2.63, 10.45], [0.0, 2.63, 12.46], [-9.11, -2.63, 13.22], [-11.39, -3.95, 15.23], [0.0, 2.63, 18.54], [-9.11, -2.63, 20.55], [-11.39, -3.95, 21.31], [-9.12, -2.63, 23.4], [-9.11, 0.0, 24.07], [-0.02, 2.62, 26.13], [-0.0, 0.0, 7.79], [-2.28, 6.58, 9.74], [-11.39, 1.32, 10.45], [-2.28, 6.58, 12.46], [0.0, 5.26, 13.22], [-2.28, 3.95, 15.23], [-2.28, 6.58, 18.54], [0.0, 5.26, 20.55], [-2.28, 3.95, 21.31], [-0.01, 5.26, 23.4], [-11.39, -3.95, 24.07], [-2.25, 6.56, 26.16], [-1.47, 0.43, 52.74], [-10.97, 2.4, 52.46], [-10.97, 2.4, 50.64], [-10.97, 2.4, 48.82], [-1.48, 0.42, 48.64], [-10.97, 2.4, 46.3], [-1.48, 0.43, 46.11], [-1.48, 0.43, 44.29], [-1.48, 0.43, 42.46], [-10.97, 2.4, 42.27], [-1.48, 0.43, 39.93], [-10.97, 2.4, 39.73], [-10.97, 2.4, 37.91], [-10.97, 2.4, 36.08], [-1.48, 0.43, 35.89], [-10.98, 2.4, 33.54], [-1.48, 0.42, 33.38], [-9.08, 0.45, 31.56], [-9.09, 0.46, 29.75], [-10.99, 2.41, 29.37], [-1.47, 4.37, 52.74], [-10.97, -1.55, 52.46], [-10.97, -1.55, 50.64], [-10.97, -1.55, 48.82], [-1.48, 4.37, 48.64], [-10.97, -1.55, 46.3], [-1.48, 4.37, 46.11], [-1.48, 4.37, 44.29], [-1.48, 4.37, 42.46], [-10.97, -1.55, 42.27], [-1.48, 4.37, 39.93], [-10.97, -1.55, 39.73], [-10.97, -1.55, 37.91], [-10.97, -1.55, 36.08], [-1.48, 4.37, 35.89], [-10.97, -1.55, 33.55], [-1.48, 4.37, 33.38], [-9.08, 4.37, 31.56], [-9.09, 4.39, 29.75], [-10.98, -1.54, 29.48], [-5.27, 0.43, 52.74], [-3.37, 6.35, 52.46], [-3.38, 6.35, 50.64], [-3.38, 6.34, 48.82], [-5.28, 0.42, 48.64], [-3.38, 6.34, 46.3], [-5.28, 0.43, 46.11], [-5.28, 0.43, 44.29], [-5.28, 0.43, 42.46], [-3.38, 6.34, 42.27], [-5.28, 0.43, 39.93], [-3.38, 6.34, 39.73], [-3.38, 6.34, 37.91], [-3.38, 6.34, 36.08], [-5.28, 0.43, 35.89], [-3.38, 6.35, 33.55], [-5.28, 0.42, 33.38], [-1.49, 4.39, 31.56], [-1.5, 4.4, 29.75], [-3.4, 6.36, 29.43], [-5.27, 4.37, 52.74], [-3.37, 2.4, 52.46], [-3.38, 2.4, 50.64], [-3.38, 2.4, 48.82], [-5.28, 4.37, 48.64], [-3.38, 2.4, 46.3], [-5.28, 4.37, 46.11], [-5.28, 4.37, 44.29], [-5.28, 4.37, 42.46], [-3.38, 2.4, 42.27], [-5.28, 4.37, 39.93], [-3.38, 2.4, 39.73], [-3.38, 2.4, 37.91], [-3.38, 2.4, 36.08], [-5.28, 4.37, 35.89], [-3.38, 2.4, 33.55], [-5.28, 4.37, 33.39], [-1.49, 0.43, 31.56], [-1.5, 0.45, 29.75], [-3.38, 2.41, 29.42], [-9.07, 0.43, 52.74], [-7.17, -1.55, 52.46], [-7.17, -1.55, 50.64], [-7.18, -1.55, 48.82], [-9.08, 0.42, 48.64], [-7.18, -1.55, 46.3], [-9.07, 0.43, 46.11], [-9.07, 0.43, 44.29], [-9.07, 0.43, 42.46], [-7.18, -1.55, 42.27], [-9.07, 0.43, 39.93], [-7.18, -1.55, 39.73], [-7.18, -1.55, 37.91], [-7.18, -1.55, 36.08], [-9.07, 0.43, 35.89], [-7.18, -1.55, 33.55], [-9.07, 0.42, 33.38], [-5.29, 4.38, 31.56], [-5.3, 4.4, 29.75], [-7.19, -1.53, 29.48], [-9.07, 4.37, 52.74], [-7.17, 2.4, 52.46], [-7.17, 2.4, 50.64], [-7.18, 2.4, 48.82], [-9.08, 4.37, 48.64], [-7.18, 2.4, 46.3], [-9.07, 4.37, 46.11], [-9.07, 4.37, 44.29], [-9.07, 4.37, 42.46], [-7.18, 2.4, 42.27], [-9.07, 4.37, 39.93], [-7.18, 2.4, 39.73], [-7.18, 2.4, 37.91], [-7.18, 2.4, 36.08], [-9.07, 4.37, 35.89], [-7.18, 2.4, 33.54], [-9.07, 4.37, 33.39], [-5.28, 0.44, 31.56], [-5.3, 0.46, 29.75], [-7.18, 2.41, 29.36]], "largest_force_eV_per_A": 0.015}, "notes_on_the_results": {"warnings": ["Alone, the slab of Sr₂ZnN₂ has states deep in its gap, as a face that isn't fully reconstructed does. Its bare levels, the dipole and the work may therefore be far from a real surface's, and so may the line-up where the crystals hardly bond.", "The joined cell has next to no gap in r²SCAN, so the offsets depend on how the states there are filled."]}, "run_times": ["structure search with the learned potential PET-MAD and D3 (180 atoms): 352 s on 16 vCPUs (AMD EPYC).", "r²SCAN+rVV10 potentials and edges of a bulk crystal in our DFT code, 2 runs (5 to 6 atoms): 4 to 8 s each on 16 vCPUs (AMD EPYC).", "HSE06 band edges of a bulk crystal in our DFT code (6 atoms): 45 s on 16 vCPUs (AMD EPYC).", "HSE06 band edges of a bulk crystal in our DFT code (5 atoms): 6 s on 16 vCPUs (AMD EPYC).", "r²SCAN+rVV10 relaxation of a slab in our DFT code, 3 runs (60 to 180 atoms): 103 to 1,122 s each on 16 vCPUs (Intel Xeon).", "r²SCAN+rVV10 single point of a slab in our DFT code, 3 runs (60 to 180 atoms): 30 to 432 s each on 16 vCPUs (AMD EPYC)."]}